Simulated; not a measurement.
{"material": "F-43m GaSb(100) on Fm-3m CaS(100)", "family": "junctions of semiconductors and insulators", "design": {"substrate": "CaS", "film": "GaSb", "fit": 1}, "method": "One abrupt interface between two stoichiometric slabs in vacuum, at 0 K, with the film strained to the substrate. Indices are on the axes of each space group's standard setting. Each crystal was relaxed beforehand in r²SCAN+rVV10 in VASP. The learned potential PET-MAD ranked its faces and endings, and with D3 chose the arrangement, and but for magnetic metals and some other magnets set the film's thinning and inner displacements and each slab's far face, which DFT holds as they are. r²SCAN+rVV10 in our DFT code (PAW, 480 eV, dipole correction) relaxed up to 6 Å on each side of the interface, and the same atoms of each slab alone, for up to three pairs of endings. The values are those of the pair with the highest work of separation less the cost of its two cuts, which is the potential's less what the bare slabs gain in DFT. Band edges are those of the unstrained bulk crystals in HSE06, plus any spin–orbit shift from r²SCAN in VASP, lined up by the atoms' potentials in each slab's middle, and followed to the interface along any field there.", "check_against_measurements": {"summary": "The valence offsets were compared with published measurements on 103 pairs, whatever face was measured, and the conduction offsets on 40, many of them derived from measured gaps. They were 0.91 and 0.93 eV off (root mean square). Half of the valence offsets were within 0.38 eV, but 19 missed by over 1 eV, and the worst by 3.9 eV. Sorted afterwards, those with a face that is said to be made neutral by a partly filled plane, or with a warning of a field, did no better than predicting no change, and those with a gap of over 6 eV were about 1.2 eV off. The work and the dipole are unchecked. About a fifth of the library was added after this comparison: most of its magnets, ordered alloys and semimetals, every crystal of over 24 atoms, and those with Pr, Nd or a noble gas.", "properties": {"valence offset": {"bar": "missed, with a mean error in a change of 0.92 eV, against a bar of 0.35 and 1.76 for predicting no change", "least_change_taken_as_resolved": "0.95 eV"}, "conduction offset": {"bar": "missed, with a mean error in a change of 0.70 eV, against a bar of 0.35 and 1.42 for predicting no change", "least_change_taken_as_resolved": "0.95 eV"}}}, "known_limit": "Our DFT code often warns that a k-mesh, which is shifted off Γ, lacks the crystal's symmetry. For 107 bulk crystals with that warning, the HSE06 gaps were within 0.1 eV of VASP's. Its effect on the slabs is untested.", "warnings": ["Nothing tests how far the two crystals would react in time, or whether this interface could be grown. Other faces, endings or oxygen contents can give very different values."], "caution": "Some of these results are doubtful; see the notes after them.", "substrate": {"formula": "CaS", "space_group": "Fm-3m", "lattice_lengths_A": [5.684, 5.684, 5.684], "face": "(100)", "cells_in_the_ending": 1, "outer_planes_before_relaxing": "CaS, CaS at 2.8 Å", "on_the_relaxed_bare_face": "each element's outermost atom lies at a depth of 0.0 Å for S and 0.1 Å for Ca", "hse06_gap_eV": 3.4, "r2scan_rvv10_gap_without_spin_orbit_coupling_eV": 2.75, "spin_orbit_coupling_included": false, "bare_ionisation_energy_eV": 5.33, "bare_electron_affinity_eV": 1.93}, "film": {"formula": "GaSb", "space_group": "F-43m", "lattice_lengths_A": [6.11, 6.11, 6.11], "face": "(100)", "cells_in_the_ending": 2, "outer_planes_before_relaxing": "Ga, Sb₂ at 1.5 Å", "on_the_relaxed_bare_face": "each element's outermost atom lies at a depth of 0.0 Å for Ga and 0.1 Å for Sb", "note": "The lattice lengths are the unstrained crystal's, and the bare levels the strained film's.", "hse06_gap_eV": 0.61, "r2scan_rvv10_gap_without_spin_orbit_coupling_eV": 0.49, "spin_orbit_coupling_included": true, "bare_ionisation_energy_eV": 4.48, "bare_electron_affinity_eV": 3.87}, "fit": "4 cells of GaSb(100) on 5 of CaS(100), with [01-1] along [01-3], in 80.8 Å² and 134 atoms; the film is strained by +4.0% and +4.0% in the plane and −3.7% along its normal", "values": {"valence_offset_eV": 2.31, "conduction_offset_eV": -0.47, "work_of_separation_J_per_m2": 0.44, "shortest_distance_across_A": 2.47, "interface_dipole_eV": 1.46, "alignment": "straddling (type I), with the lower conduction edge in GaSb and the higher valence edge in GaSb"}, "standard_errors": {}, "definitions": {"valence_offset_eV": "The film's valence edge less the substrate's.", "conduction_offset_eV": "The film's conduction edge less the substrate's.", "work_of_separation_J_per_m2": "The energy to part the interface into two relaxed slabs, with the film still strained.", "shortest_distance_across_A": "The shortest distance between an atom of the substrate and one of the film.", "interface_dipole_eV": "How far joining raises the film's levels against the substrate's, from where a common vacuum level puts them."}, "search": ["the learned potential PET-MAD, with D3's dispersion, relaxed 32 placings of 2 pairs of endings, and has a work of separation of 0.42 J/m² for this one", "CaS ends, before relaxing and in one cell of its face, in CaS, CaS at 2.8 Å", "GaSb(100) is made neutral by a partly filled outer plane, and ends, before relaxing and in 2 cells of its face, in Ga, Sb₂ at 1.5 Å"], "other_endings": ["in the same DFT with GaSb ending in Sb, Ga₂ at 1.5 Å, which ranks 0.43 J/m² behind: valence offset +0.93 eV, conduction offset −1.86 eV, dipole +0.66 eV and work of separation 0.26 J/m², with a bare ionisation energy of 5.06 eV for GaSb and Sb–S nearest across (its joined cell's furthest atom, of Sb, moved 0.95 Å; less sure, for states deep in a bare slab's gap)"], "bonding": "shortest distance across 2.47 Å (Ga–S, the film's atom first); contacts within 1.17 times their covalent radii and 0.7 Å of both atoms' shortest: Ga–S 2.5 per nm² at 2.47–2.50 Å, Sb–Ca 3.7 per nm² at 3.28–3.62 Å", "structure": {"cell_A": [[4.019, 8.039, 0.0], [-8.039, 4.019, 0.0], [0.0, 0.0, 56.0]], "symbols": "Ca S Ca S Ca S Ca S Ca S Ca S Ca S Ca S Ca S Ca S Ca S Ca S Ca S Ca S Ca S Ca S Ca S Ca S Ca S Ca S Ca S Ca S Ca S Ca S Ca S Ca S Ca S Ca S Ca S Ca S Ca S Ca S Ca S Ca S Ca S Ga Sb Sb Ga Ga Sb Sb Ga Ga Sb Sb Ga Ga Sb Sb Ga Ga Sb Sb Ga Ga Sb Sb Ga Ga Sb Sb Ga Ga Sb Sb Ga Ga Sb Sb Ga Ga Sb Sb Ga Ga Sb Sb Ga Ga Sb Sb Ga Ga Sb Sb Ga Ga Sb Sb Ga Ga Sb Sb Ga Ga Sb Sb Ga", "substrate_atoms": 70, "positions_from_the_learned_potential_A": [[-4.02, 4.02, 7.5], [-2.01, 6.03, 7.42], [-2.01, 6.03, 10.26], [-4.02, 4.02, 10.29], [-4.02, 4.02, 13.11], [-2.01, 6.03, 13.11], [-2.01, 6.03, 15.96], [-4.02, 4.02, 15.96], [-4.02, 4.02, 18.8], [-2.01, 6.03, 18.8], [-2.01, 6.05, 21.59], [-4.04, 4.01, 21.6], [-3.94, 4.1, 24.36], [-2.01, 6.04, 24.3], [-4.02, 8.04, 7.5], [-2.01, 10.05, 7.42], [-2.01, 10.05, 10.26], [-4.02, 8.04, 10.29], [-4.02, 8.04, 13.11], [-2.01, 10.05, 13.11], [-2.01, 10.05, 15.96], [-4.02, 8.04, 15.96], [-4.02, 8.04, 18.8], [-2.01, 10.05, 18.8], [-2.0, 10.04, 21.64], [-4.03, 8.09, 21.69], [-4.02, 7.92, 24.57], [-1.94, 10.05, 24.7], [-4.02, 12.06, 7.5], [-6.03, 6.03, 7.42], [-6.03, 6.03, 10.26], [-4.02, 12.06, 10.29], [0.0, 0.0, 13.11], [-6.03, 6.03, 13.11], [-6.03, 6.03, 15.96], [0.0, 0.0, 15.96], [0.0, 0.0, 18.8], [-6.03, 6.03, 18.8], [-6.03, 6.03, 21.64], [-4.02, 12.01, 21.71], [-0.01, 0.11, 24.62], [-6.04, 6.03, 24.42], [0.0, 4.02, 7.5], [2.01, 6.03, 7.42], [2.01, 6.03, 10.26], [0.0, 4.02, 10.29], [0.0, 4.02, 13.11], [2.01, 6.03, 13.11], [2.01, 6.03, 15.96], [0.0, 4.02, 15.96], [0.0, 4.02, 18.8], [2.01, 6.03, 18.8], [2.01, 6.03, 21.63], [0.02, 4.04, 21.6], [-0.1, 3.98, 24.35], [1.97, 5.99, 24.78], [0.0, 8.04, 7.5], [-2.01, 2.01, 7.42], [-2.01, 2.01, 10.26], [0.0, 8.04, 10.29], [0.0, 8.04, 13.11], [-2.01, 2.01, 13.11], [-2.01, 2.01, 15.96], [0.0, 8.04, 15.96], [0.0, 8.04, 18.8], [-2.01, 2.01, 18.8], [-2.0, 1.99, 21.6], [0.01, 8.04, 21.69], [0.03, 8.04, 24.59], [-2.01, 2.04, 24.32], [-0.96, 0.77, 48.58], [0.16, 3.01, 48.53], [1.93, 6.56, 48.52], [-3.99, 9.8, 46.97], [0.04, 7.79, 46.97], [-0.97, 5.79, 45.45], [-4.99, 7.79, 45.45], [-2.98, 6.79, 43.99], [1.04, 4.78, 43.99], [0.03, 2.77, 42.52], [2.04, 6.79, 42.52], [-1.98, 3.77, 41.05], [-6.0, 5.78, 41.05], [-0.97, 5.78, 39.57], [-4.99, 7.79, 39.57], [-0.97, 0.76, 38.1], [1.04, 4.78, 38.1], [0.03, 2.77, 36.63], [2.04, 6.79, 36.63], [-1.98, 3.77, 35.16], [0.03, 7.79, 35.16], [-0.97, 5.78, 33.69], [-4.99, 7.79, 33.69], [-0.97, 0.76, 32.22], [1.04, 4.78, 32.22], [0.03, 2.78, 30.72], [2.04, 6.79, 30.8], [-3.98, 9.83, 29.32], [0.01, 7.77, 29.34], [-1.03, 5.89, 27.7], [-4.65, 7.72, 27.78], [1.42, 5.21, 27.06], [-2.97, 6.8, 48.58], [-1.85, 9.04, 48.53], [-4.1, 4.55, 48.52], [-1.98, 3.77, 46.97], [-5.99, 5.78, 46.97], [-7.0, 3.78, 45.45], [-2.98, 1.77, 45.45], [-0.97, 0.76, 43.99], [-4.99, 2.77, 43.99], [-1.98, 8.8, 42.52], [-3.99, 4.78, 42.52], [-3.99, 9.8, 41.05], [0.03, 7.79, 41.05], [-7.0, 3.77, 39.57], [-2.98, 1.76, 39.57], [-2.98, 6.79, 38.1], [-4.99, 2.77, 38.1], [-1.98, 8.8, 36.63], [-3.99, 4.78, 36.63], [-3.99, 9.8, 35.16], [-6.0, 5.78, 35.16], [-7.0, 3.77, 33.69], [-2.98, 1.76, 33.69], [-2.98, 6.79, 32.22], [-4.99, 2.77, 32.22], [-1.98, 8.81, 30.8], [-3.96, 4.76, 30.71], [-1.97, 3.74, 29.15], [-5.97, 5.82, 29.25], [-7.33, 3.95, 27.83], [-2.99, 1.59, 27.68], [-1.37, 10.51, 27.03]], "relaxed_positions_A": [[-4.02, 4.02, 7.5], [-2.01, 6.03, 7.42], [-2.01, 6.03, 10.26], [-4.02, 4.02, 10.29], [-4.02, 4.02, 13.11], [-2.01, 6.03, 13.11], [-2.01, 6.03, 15.96], [-4.02, 4.02, 15.96], [-4.02, 4.02, 18.8], [-2.01, 6.03, 18.8], [-2.01, 6.05, 21.59], [-4.04, 4.01, 21.59], [-3.94, 4.09, 24.36], [-2.01, 6.03, 24.29], [-4.02, 8.04, 7.5], [-2.01, 10.05, 7.42], [-2.01, 10.05, 10.26], [-4.02, 8.04, 10.29], [-4.02, 8.04, 13.11], [-2.01, 10.05, 13.11], [-2.01, 10.05, 15.96], [-4.02, 8.04, 15.96], [-4.02, 8.04, 18.8], [-2.01, 10.05, 18.8], [-2.0, 10.04, 21.66], [-4.03, 8.08, 21.67], [-4.02, 7.93, 24.57], [-1.96, 10.04, 24.68], [-4.02, 12.06, 7.5], [-6.03, 6.03, 7.42], [-6.03, 6.03, 10.26], [-4.02, 12.06, 10.29], [0.0, 0.0, 13.11], [-6.03, 6.03, 13.11], [-6.03, 6.03, 15.96], [0.0, 0.0, 15.96], [0.0, 0.0, 18.8], [-6.03, 6.03, 18.8], [-6.04, 6.03, 21.65], [-4.01, 12.01, 21.69], [-0.01, 0.09, 24.62], [-6.04, 6.02, 24.42], [0.0, 4.02, 7.5], [2.01, 6.03, 7.42], [2.01, 6.03, 10.26], [0.0, 4.02, 10.29], [0.0, 4.02, 13.11], [2.01, 6.03, 13.11], [2.01, 6.03, 15.96], [0.0, 4.02, 15.96], [0.0, 4.02, 18.8], [2.01, 6.03, 18.8], [2.01, 6.03, 21.65], [0.02, 4.04, 21.59], [-0.09, 3.98, 24.36], [1.98, 5.99, 24.74], [0.0, 8.04, 7.5], [-2.01, 2.01, 7.42], [-2.01, 2.01, 10.26], [0.0, 8.04, 10.29], [0.0, 8.04, 13.11], [-2.01, 2.01, 13.11], [-2.01, 2.01, 15.96], [0.0, 8.04, 15.96], [0.0, 8.04, 18.8], [-2.01, 2.01, 18.8], [-2.0, 1.99, 21.6], [0.01, 8.04, 21.67], [0.02, 8.03, 24.6], [-2.01, 2.04, 24.31], [-0.96, 0.77, 48.62], [0.16, 3.02, 48.57], [1.93, 6.57, 48.56], [-3.99, 9.81, 47.01], [0.03, 7.8, 47.01], [-0.97, 5.79, 45.49], [-4.99, 7.8, 45.49], [-2.98, 6.8, 44.03], [1.04, 4.79, 44.03], [0.03, 2.78, 42.56], [2.04, 6.8, 42.56], [-1.98, 3.78, 41.09], [-6.0, 5.79, 41.09], [-0.97, 5.79, 39.61], [-4.99, 7.8, 39.61], [-0.97, 0.77, 38.14], [1.04, 4.79, 38.14], [0.03, 2.78, 36.67], [2.04, 6.8, 36.67], [-1.98, 3.78, 35.2], [0.03, 7.8, 35.2], [-0.97, 5.79, 33.73], [-4.99, 7.8, 33.73], [-0.97, 0.77, 32.26], [1.04, 4.79, 32.26], [0.02, 2.79, 30.74], [2.04, 6.8, 30.82], [-3.98, 9.84, 29.35], [0.02, 7.79, 29.37], [-1.04, 5.92, 27.69], [-4.65, 7.72, 27.78], [1.42, 5.22, 27.05], [-2.97, 6.8, 48.62], [-1.85, 9.05, 48.57], [-4.1, 4.56, 48.56], [-1.98, 3.78, 47.01], [-5.99, 5.79, 47.01], [-7.0, 3.78, 45.49], [-2.98, 1.77, 45.49], [-0.97, 0.77, 44.03], [-4.99, 2.78, 44.03], [-1.98, 8.81, 42.56], [-3.99, 4.79, 42.56], [-3.99, 9.81, 41.09], [0.03, 7.8, 41.09], [-7.0, 3.78, 39.61], [-2.98, 1.77, 39.61], [-2.98, 6.8, 38.14], [-4.99, 2.78, 38.14], [-1.98, 8.81, 36.67], [-3.99, 4.79, 36.67], [-3.99, 9.81, 35.2], [-6.0, 5.79, 35.2], [-7.0, 3.78, 33.73], [-2.98, 1.77, 33.73], [-2.98, 6.8, 32.26], [-4.99, 2.78, 32.26], [-1.99, 8.81, 30.82], [-3.96, 4.77, 30.73], [-1.97, 3.76, 29.18], [-5.98, 5.82, 29.28], [-7.33, 3.96, 27.82], [-2.96, 1.58, 27.68], [-1.36, 10.5, 27.03]], "largest_force_eV_per_A": 0.043}, "notes_on_the_results": {"warnings": ["GaSb's bare levels, and so the dipole, are those of its partly filled plane, and may be far from a real surface's. So may the line-up, where the crystals hardly bond.", "Alone, the slab of GaSb has rearranged, moving an atom of Ga by 1.2 Å. Its bare levels are that slab's, and the work is measured against it."]}, "run_times": ["structure search with the learned potential PET-MAD and D3 (134 atoms): 188 s on 16 vCPUs (AMD EPYC).", "r²SCAN+rVV10 potentials and edges of a bulk crystal in our DFT code, 2 runs (2 atoms): 4 s each on 16 vCPUs (AMD EPYC).", "HSE06 band edges of a bulk crystal in our DFT code, 2 runs (2 atoms): 8 to 10 s each on 16 vCPUs (AMD EPYC, Intel Xeon).", "r²SCAN+rVV10 relaxation of a slab in our DFT code, 5 runs (64 to 134 atoms): 33 to 853 s each on 16 vCPUs (AMD EPYC, Intel Xeon).", "r²SCAN+rVV10 single point of a slab in our DFT code, 5 runs (64 to 134 atoms): 66 to 548 s each on 16 vCPUs (AMD EPYC, Intel Xeon)."]}